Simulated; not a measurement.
{"formula": "NiV2S5", "space_group": "Cmcm", "property": "magnetic ground state among collinear orders", "method": {"name": "r²SCAN+rVV10", "program": "dft", "known_error": "On metals of V to Ni other than oxides and halides in our tests, it told rightly whether a magnet has a net moment or is an antiferromagnet in 82 of 96, made strong magnets' net moments 14% too large on average, and gave moments to 13 of 22 that have no magnetic order. Its competing phases and elements may have used any of our builds. Put on one zero, their energies agreed within 0.13 meV per atom in nine of ten, but about one magnetic run in fifty ended in another state."}, "notes": ["The moments are spins alone, and a site's is that within a sphere whose radius is about 0.4 of its atom's shortest bond.", "Plain r²SCAN's moments in the antiferromagnetic metals that we tested were about right where the measured ones are large, but 1 to 2 μB too high where those are about 2 μB or less. Plain r²SCAN also gives moments, small or large, to many metals that have no magnetic order."], "caution": "Some of these results are doubtful; see the notes after them.", "values": {"magnetic_order": "antiferromagnetic", "kind_of_order_is_decided_in_this_method": true, "net_moment_μB_per_formula_unit": 0.0, "site_moments_μB": {"V": [0.21, -0.21]}, "list_of_orders": [{"order": "the ground state's order (spins opposed in all of the V–V pairs at 3.59 Å and all at 4.16 Å)", "energy_meV_per_magnetic_atom": -1.0}, {"order": "spins opposed in none of the V–V pairs at 3.59 Å and all at 4.16 Å", "energy_meV_per_magnetic_atom": -0.8}, {"order": "spins opposed in half of the V–V pairs at 3.59 Å and half at 4.16 Å", "energy_meV_per_magnetic_atom": -0.2}, {"order": "spins opposed in all of the Ni–V pairs at 2.65 Å, none of the V–V pairs at 3.59 Å, none at 4.16 Å and none of the Ni–V pairs at 6.04 Å (0.2 μB on Ni and 0.3 μB on V)", "energy_meV_per_magnetic_atom": -0.1}, {"order": "Ni opposed to V (spins opposed in all of the Ni–V pairs at 2.65 Å, none of the V–V pairs at 3.59 Å, none at 4.16 Å and all of the Ni–V pairs at 6.04 Å) (0.2 μB on Ni)", "energy_meV_per_magnetic_atom": 0}]}, "structure": {"cell": {"a": 3.205, "b": 12.028, "c": 14.551}, "sites": [["Ni", "4c", 0, 0.191, 0.25], ["V", "8f", 0, 0.2811, 0.607], ["S", "4c", 0, 0.8137, 0.25], ["S", "8f", 0, 0.0824, 0.1327], ["S", "8f", 0, 0.3467, 0.0498]], "relaxed_in": "r²SCAN+rVV10", "starting_structure": "a guess, made by putting other elements into another crystal's structure, and relaxing or resizing it with learned potentials"}, "ground_state": {"method": "r²SCAN+rVV10", "program": "dft", "energy_above_hull_meV_per_atom": 103}, "notes_on_the_results": {"notes": ["By their coarse meshes of k-points, the list's energies can be several meV off.", "Spins are parallel out to 3.21 Å, and opposed in all of the V–V pairs at 3.58 Å and in all at 4.16 Å. The spins form alternating (001) layers, 3.1 to 4.2 Å apart. DFT often gives a metal weak moments that the real one lacks, so this one's may not be real.", "This is the lowest state found from 20 collinear starts. The list's distances and energies, per V, are from rougher runs with fewer k-points, on the structure relaxed from parallel spins. With the two compared states relaxed and with the full k-points, this state lies 1.1 meV per V below the state that parallel spins led to. Some spins of a parallel start turned over by themselves, so there is no relaxed parallel state to compare with. The list leaves out further states, from +0.2 up.", "The ground state's bands, in r²SCAN+rVV10, touch or overlap only slightly, and that functional can close a real gap."]}}